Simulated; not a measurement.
{"material": "R3m MoS₂(0001) on Fd-3m Ag₂MoO₄(111)", "family": "junctions of semiconductors and insulators", "design": {"substrate": "Ag2MoO4", "film": "MoS2 R3m", "fit": 1}, "method": "One abrupt interface between two stoichiometric slabs in vacuum, at 0 K, with the film strained to the substrate. Indices are on the axes of each space group's standard setting. Each crystal was relaxed beforehand in r²SCAN+rVV10 in VASP. The learned potential PET-MAD ranked its faces and endings, and with D3 chose the arrangement, and but for magnetic metals and some other magnets set the film's thinning and inner displacements and each slab's far face, which DFT holds as they are. r²SCAN+rVV10 in our DFT code (PAW, 480 eV, dipole correction) relaxed up to 6 Å on each side of the interface, and the same atoms of each slab alone, for up to three pairs of endings. The values are those of the pair with the highest work of separation less the cost of its two cuts, which is the potential's less what the bare slabs gain in DFT. Band edges are those of the unstrained bulk crystals in HSE06, plus any spin–orbit shift from r²SCAN in VASP, lined up by the atoms' potentials in each slab's middle, and followed to the interface along any field there.", "check_against_measurements": {"summary": "The valence offsets were compared with published measurements on 103 pairs, whatever face was measured, and the conduction offsets on 40, many of them derived from measured gaps. They were 0.91 and 0.93 eV off (root mean square). Half of the valence offsets were within 0.38 eV, but 19 missed by over 1 eV, and the worst by 3.9 eV. Sorted afterwards, those with a face that is said to be made neutral by a partly filled plane, or with a warning of a field, did no better than predicting no change, and those with a gap of over 6 eV were about 1.2 eV off. The work and the dipole are unchecked. About a fifth of the library was added after this comparison: most of its magnets, ordered alloys and semimetals, every crystal of over 24 atoms, and those with Pr, Nd or a noble gas.", "properties": {"valence offset": {"bar": "missed, with a mean error in a change of 0.92 eV, against a bar of 0.35 and 1.76 for predicting no change", "least_change_taken_as_resolved": "0.95 eV"}, "conduction offset": {"bar": "missed, with a mean error in a change of 0.70 eV, against a bar of 0.35 and 1.42 for predicting no change", "least_change_taken_as_resolved": "0.95 eV"}}}, "known_limit": "Our DFT code often warns that a k-mesh, which is shifted off Γ, lacks the crystal's symmetry. For 107 bulk crystals with that warning, the HSE06 gaps were within 0.1 eV of VASP's. Its effect on the slabs is untested.", "warnings": ["Nothing tests how far the two crystals would react in time, or whether this interface could be grown. Other faces, endings or oxygen contents can give very different values."], "caution": "Some of these results are doubtful; see the notes after them.", "substrate": {"formula": "Ag2MoO4", "space_group": "Fd-3m", "lattice_lengths_A": [9.24, 9.24, 9.24], "face": "(111)", "cells_in_the_ending": 2, "outer_planes_before_relaxing": "Ag₃, O₈ at 1.4 Å, Mo₂ at 2.0 Å, Ag₂ at 2.7 Å", "on_the_relaxed_bare_face": "each element's outermost atom lies at a depth of 0.0 Å for O, 0.7 Å for Ag and 1.2 Å for Mo", "hse06_gap_eV": 3.5, "r2scan_rvv10_gap_without_spin_orbit_coupling_eV": 2.34, "spin_orbit_coupling_included": true, "bare_ionisation_energy_eV": 6.93, "bare_electron_affinity_eV": 3.43}, "film": {"formula": "MoS2", "space_group": "R3m", "lattice_lengths_A": [3.178, 3.178, 18.608], "face": "(0001)", "cells_in_the_ending": 1, "outer_planes_before_relaxing": "S, Mo at 1.6 Å", "on_the_relaxed_bare_face": "each element's outermost atom lies at a depth of 0.0 Å for S and 1.5 Å for Mo", "note": "The lattice lengths are the unstrained crystal's, and the bare levels the strained film's.", "hse06_gap_eV": 1.41, "r2scan_rvv10_gap_without_spin_orbit_coupling_eV": 1.02, "spin_orbit_coupling_included": true, "bare_ionisation_energy_eV": 5.87, "bare_electron_affinity_eV": 4.46}, "fit": "8 cells of MoS₂(0001) on 2 of Ag₂MoO₄(111), with [1-210] along [1-10], in 73.9 Å² and 208 atoms; the film is strained by +2.8% and +2.8% in the plane and −1.2% along its normal", "values": {"valence_offset_eV": -0.08, "conduction_offset_eV": -2.16, "work_of_separation_J_per_m2": 0.58, "shortest_distance_across_A": 2.62, "interface_dipole_eV": -1.13, "alignment": "between types I and II, as the two valence edges are nearly level"}, "standard_errors": {}, "definitions": {"valence_offset_eV": "The film's valence edge less the substrate's.", "conduction_offset_eV": "The film's conduction edge less the substrate's.", "work_of_separation_J_per_m2": "The energy to part the interface into two relaxed slabs, with the film still strained.", "shortest_distance_across_A": "The shortest distance between an atom of the substrate and one of the film.", "interface_dipole_eV": "How far joining raises the film's levels against the substrate's, from where a common vacuum level puts them."}, "search": ["the learned potential PET-MAD, with D3's dispersion, relaxed 32 placings of 2 pairs of endings, and has a work of separation of 0.62 J/m² for this one", "Ag₂MoO₄(111) is made neutral by a partly filled outer plane, and ends, before relaxing and in 2 cells of its face, in Ag₃, O₈ at 1.4 Å, Mo₂ at 2.0 Å, Ag₂ at 2.7 Å", "MoS₂ ends, before relaxing and in one cell of its face, in S, Mo at 1.6 Å"], "other_endings": ["in the same DFT with Ag₂MoO₄ ending in O₂, Ag at 1.1 Å, Mo₂ at 1.8 Å, O₆ at 2.4 Å, which ranks 0.36 J/m² behind: valence offset +1.14 eV, conduction offset −0.94 eV, dipole −1.14 eV and work of separation 0.25 J/m², with a bare ionisation energy of 8.15 eV for Ag₂MoO₄ and S–Ag nearest across (its joined cell's furthest atom, of O, moved 1.23 Å; less sure, for a rearranged joined cell)"], "bonding": "shortest distance across 2.62 Å (S–Ag, the film's atom first); contacts within 1.17 times their covalent radii and 0.7 Å of both atoms' shortest: S–Ag 9.5 per nm² at 2.62–2.82 Å", "structure": {"cell_A": [[-3.267, 5.658, 0.0], [-9.8, -5.658, 0.0], [0.0, 0.0, 57.6]], "symbols": "Ag Ag Ag O O O O O O O O Mo Mo Ag Ag Mo Mo O O O O O O O O Ag Ag Ag Ag Ag Ag O O O O O O O O Mo Mo Ag Ag Mo Mo O O O O O O O O Ag Ag Ag Ag Ag Ag O O O O O O O O Mo Mo Ag Ag Mo Mo O O O O O O O O Ag Ag Ag Ag Ag Ag O O O O O O O O Mo Mo Ag Ag Mo Mo O O O O O O O O Ag Ag Ag S Mo S S Mo S S Mo S S Mo S S Mo S S Mo S S Mo S S Mo S S Mo S S Mo S S Mo S S Mo S S Mo S S Mo S S Mo S S Mo S S Mo S S Mo S S Mo S S Mo S S Mo S S Mo S S Mo S S Mo S S Mo S S Mo S S Mo S S Mo S S Mo S S Mo S S Mo S S Mo S", "substrate_atoms": 112, "positions_from_the_learned_potential_A": [[-4.5, -1.57, 7.17], [-4.54, 4.91, 6.9], [-11.58, -1.03, 7.16], [-8.28, 1.3, 8.19], [-11.13, 0.97, 7.87], [-6.6, -2.03, 7.83], [-1.97, 1.0, 7.78], [-4.78, 0.67, 7.37], [-3.35, 3.17, 6.61], [-5.9, 3.32, 8.1], [-9.81, -1.98, 8.21], [-6.56, -3.66, 8.54], [-3.54, 1.83, 7.83], [-9.8, -5.32, 9.21], [-6.61, -0.05, 9.07], [-6.12, 3.53, 9.87], [-9.91, -1.84, 9.94], [-6.74, -3.55, 10.33], [-3.74, 2.32, 9.51], [-4.38, -1.29, 10.16], [-4.89, 4.62, 10.55], [-6.28, 1.93, 10.66], [-11.4, -0.95, 10.41], [-8.48, -0.96, 10.52], [-9.98, -3.5, 10.63], [-1.73, 0.95, 11.86], [-8.16, -4.69, 11.89], [-3.2, 3.48, 11.78], [-8.26, 1.03, 11.79], [-4.66, 0.81, 11.73], [-6.47, -1.68, 11.73], [-5.08, 2.93, 13.23], [-4.72, -2.73, 13.23], [-3.27, -0.21, 13.23], [-8.35, -2.73, 13.23], [-11.25, -2.73, 13.23], [-9.8, -0.21, 13.23], [-0.0, 0.0, 13.38], [-6.53, 0.0, 13.38], [-3.27, -1.89, 13.83], [-9.8, -1.89, 13.83], [-6.53, -3.77, 14.5], [-3.27, 1.89, 14.5], [-0.0, 0.0, 15.16], [-6.53, 0.0, 15.16], [-3.27, -1.89, 15.61], [-9.8, -1.89, 15.61], [-1.45, 0.84, 15.76], [-8.35, -4.82, 15.76], [-3.27, 3.98, 15.76], [-7.99, 0.84, 15.76], [-5.08, 0.84, 15.76], [-6.53, -1.68, 15.76], [-8.17, -2.83, 17.16], [-8.17, 2.83, 17.16], [-9.8, 0.0, 17.16], [-4.9, 2.83, 17.16], [-1.63, 2.83, 17.16], [-3.27, 0.0, 17.16], [-11.61, -0.84, 18.57], [-1.45, -0.84, 18.57], [-9.8, -3.98, 18.57], [-5.08, -0.84, 18.57], [-7.99, -0.84, 18.57], [-6.53, 1.68, 18.57], [-6.53, -3.77, 18.72], [-3.27, 1.89, 18.72], [-0.0, 0.0, 19.16], [-6.53, 0.0, 19.16], [-3.27, -1.89, 19.83], [-9.8, -1.89, 19.83], [-6.53, -3.77, 20.5], [-3.27, 1.89, 20.5], [-0.0, 0.0, 20.94], [-6.53, 0.0, 20.94], [-7.99, -2.93, 21.09], [-5.08, -2.93, 21.09], [-9.8, 0.21, 21.09], [-4.72, 2.73, 21.09], [-1.81, 2.73, 21.09], [-3.27, 0.21, 21.09], [-4.89, -0.94, 22.53], [-1.61, -0.93, 22.56], [-6.47, 1.9, 22.51], [-11.4, -0.99, 22.55], [-8.19, -1.02, 22.5], [-9.82, -3.74, 22.54], [-8.31, 1.02, 23.7], [-11.25, 1.03, 23.79], [-6.49, -2.11, 23.89], [-1.79, 1.03, 23.96], [-4.68, 1.03, 23.95], [-3.25, 3.56, 23.91], [-6.53, 3.76, 24.08], [-9.75, -1.88, 24.12], [-9.76, 1.83, 24.37], [-3.24, 1.89, 24.53], [-9.72, -5.52, 25.33], [-6.67, -0.02, 25.19], [-6.54, 3.71, 25.86], [-9.75, -1.88, 25.91], [-9.69, 1.7, 26.1], [-3.28, 1.94, 26.3], [-4.77, -1.18, 26.49], [-5.14, 4.58, 26.47], [-6.47, 2.03, 26.41], [-11.18, -0.97, 26.46], [-8.24, -1.16, 26.52], [-9.87, -3.52, 26.48], [-3.2, 3.92, 27.57], [-4.87, 0.85, 27.57], [-6.59, -2.31, 27.61], [-8.27, 2.77, 50.99], [-9.9, 1.83, 49.46], [-8.27, 2.77, 47.93], [-6.63, 1.82, 44.91], [-8.27, 0.88, 43.38], [-6.63, 1.83, 41.85], [-8.27, 0.88, 38.78], [-8.27, 2.77, 37.25], [-8.27, 0.88, 35.72], [-5.01, -2.89, 32.72], [-9.91, 1.82, 31.19], [-5.02, -2.88, 29.65], [-9.9, -0.06, 50.99], [-11.54, -1.0, 49.46], [-9.9, -0.06, 47.93], [-8.27, -1.0, 44.91], [-9.9, -1.95, 43.38], [-8.27, -1.0, 41.85], [-9.9, -1.95, 38.78], [-9.9, -0.06, 37.25], [-9.9, -1.95, 35.72], [-9.91, -0.06, 32.72], [-11.54, -1.0, 31.18], [-9.91, -0.06, 29.64], [-6.64, -0.06, 50.99], [-8.27, -1.0, 49.46], [-6.64, -0.06, 47.93], [-5.0, -1.0, 44.91], [-6.64, -1.95, 43.38], [-5.0, -1.0, 41.85], [-6.63, -1.95, 38.78], [-6.64, -0.06, 37.25], [-6.63, -1.95, 35.72], [-6.65, -0.05, 32.72], [-8.28, -1.0, 31.18], [-6.64, -0.06, 29.64], [-8.27, -2.89, 50.99], [-9.9, -3.83, 49.46], [-8.27, -2.89, 47.93], [-9.9, 1.82, 44.91], [-11.54, 0.88, 43.38], [-9.9, 1.83, 41.85], [-11.53, 0.88, 38.78], [-8.27, -2.89, 37.25], [-11.53, 0.88, 35.72], [-8.28, -2.89, 32.71], [-9.91, -3.84, 31.18], [-8.27, -2.89, 29.65], [-3.37, 5.6, 50.99], [-5.0, 4.65, 49.46], [-3.37, 5.6, 47.93], [-11.53, -1.0, 44.91], [-3.37, 3.71, 43.38], [-11.53, -1.0, 41.85], [-3.37, 3.71, 38.78], [-3.37, 5.6, 37.25], [-3.37, 3.71, 35.72], [-0.11, -0.06, 32.71], [-1.74, -1.0, 31.19], [-3.38, 5.58, 29.64], [-5.0, 2.77, 50.99], [-6.64, 1.83, 49.46], [-5.0, 2.77, 47.93], [-3.37, 1.82, 44.91], [-5.0, 0.88, 43.38], [-3.37, 1.83, 41.85], [-5.0, 0.88, 38.78], [-5.0, 2.77, 37.25], [-5.0, 0.88, 35.72], [-5.01, 2.77, 32.72], [-6.65, 1.83, 31.19], [-5.01, 2.76, 29.65], [-1.74, 2.77, 50.99], [-3.37, 1.83, 49.46], [-1.74, 2.77, 47.93], [-9.9, -3.83, 44.91], [-1.73, 0.88, 43.38], [-9.9, -3.83, 41.85], [-1.73, 0.88, 38.78], [-1.73, 2.77, 37.25], [-1.73, 0.88, 35.72], [-1.73, 2.77, 32.71], [-3.37, 1.82, 31.19], [-1.76, 2.77, 29.64], [-3.37, -0.06, 50.99], [-5.0, -1.0, 49.46], [-3.37, -0.06, 47.93], [-5.0, 4.65, 44.91], [-6.64, 3.71, 43.38], [-5.0, 4.65, 41.85], [-6.63, 3.71, 38.78], [-3.37, -0.06, 37.25], [-6.63, 3.71, 35.72], [-3.37, -0.06, 32.72], [-5.01, -1.0, 31.19], [-3.39, -0.05, 29.65]], "relaxed_positions_A": [[-4.5, -1.57, 7.17], [-4.54, 4.91, 6.9], [-11.58, -1.03, 7.16], [-8.28, 1.3, 8.19], [-11.13, 0.97, 7.87], [-6.6, -2.03, 7.83], [-1.97, 1.0, 7.78], [-4.78, 0.67, 7.37], [-3.35, 3.17, 6.61], [-5.9, 3.32, 8.1], [-9.81, -1.98, 8.21], [-6.56, -3.66, 8.54], [-3.54, 1.83, 7.83], [-9.8, -5.32, 9.21], [-6.61, -0.05, 9.07], [-6.12, 3.53, 9.87], [-9.91, -1.84, 9.94], [-6.74, -3.55, 10.33], [-3.74, 2.32, 9.51], [-4.38, -1.29, 10.16], [-4.89, 4.62, 10.55], [-6.28, 1.93, 10.66], [-11.4, -0.95, 10.41], [-8.48, -0.96, 10.52], [-9.98, -3.5, 10.63], [-1.73, 0.95, 11.86], [-8.16, -4.69, 11.89], [-3.2, 3.48, 11.78], [-8.26, 1.03, 11.79], [-4.66, 0.81, 11.73], [-6.47, -1.68, 11.73], [-5.08, 2.93, 13.23], [-4.72, -2.73, 13.23], [-3.27, -0.21, 13.23], [-8.35, -2.73, 13.23], [-11.25, -2.73, 13.23], [-9.8, -0.21, 13.23], [0.0, 0.0, 13.38], [-6.53, 0.0, 13.38], [-3.27, -1.89, 13.83], [-9.8, -1.89, 13.83], [-6.53, -3.77, 14.5], [-3.27, 1.89, 14.5], [0.0, 0.0, 15.16], [-6.53, 0.0, 15.16], [-3.27, -1.89, 15.61], [-9.8, -1.89, 15.61], [-1.45, 0.84, 15.76], [-8.35, -4.82, 15.76], [-3.27, 3.98, 15.76], [-7.99, 0.84, 15.76], [-5.08, 0.84, 15.76], [-6.53, -1.68, 15.76], [-8.17, -2.83, 17.16], [-8.17, 2.83, 17.16], [-9.8, 0.0, 17.16], [-4.9, 2.83, 17.16], [-1.63, 2.83, 17.16], [-3.27, 0.0, 17.16], [-11.61, -0.84, 18.57], [-1.45, -0.84, 18.57], [-9.8, -3.98, 18.57], [-5.08, -0.84, 18.57], [-7.99, -0.84, 18.57], [-6.53, 1.68, 18.57], [-6.53, -3.77, 18.72], [-3.27, 1.89, 18.72], [0.0, 0.0, 19.16], [-6.53, 0.0, 19.16], [-3.27, -1.89, 19.83], [-9.8, -1.89, 19.83], [-6.53, -3.77, 20.5], [-3.27, 1.89, 20.5], [0.0, 0.0, 20.94], [-6.53, 0.0, 20.94], [-7.99, -2.93, 21.09], [-5.08, -2.93, 21.09], [-9.8, 0.21, 21.09], [-4.72, 2.73, 21.09], [-1.81, 2.73, 21.09], [-3.27, 0.21, 21.09], [-4.91, -0.94, 22.52], [-1.61, -0.92, 22.54], [-6.49, 1.92, 22.49], [-11.39, -1.0, 22.53], [-8.2, -1.03, 22.49], [-9.82, -3.72, 22.52], [-8.32, 1.01, 23.73], [-11.27, 1.01, 23.8], [-6.5, -2.13, 23.93], [-1.79, 1.05, 23.96], [-4.68, 1.05, 23.96], [-3.25, 3.58, 23.97], [-6.53, 3.78, 24.12], [-9.74, -1.88, 24.2], [-9.78, 1.8, 24.4], [-3.24, 1.9, 24.54], [-9.73, -5.49, 25.31], [-6.66, -0.02, 25.12], [-6.57, 3.73, 25.89], [-9.74, -1.87, 25.99], [-9.72, 1.67, 26.13], [-3.27, 1.92, 26.32], [-4.81, -1.16, 26.51], [-5.18, 4.6, 26.54], [-6.53, 2.06, 26.45], [-11.17, -0.98, 26.56], [-8.24, -1.1, 26.59], [-9.81, -3.52, 26.57], [-3.24, 3.91, 27.51], [-4.92, 0.88, 27.54], [-6.59, -2.29, 27.57], [-8.28, 2.77, 50.95], [-9.91, 1.83, 49.42], [-8.28, 2.77, 47.89], [-6.64, 1.83, 44.87], [-8.28, 0.88, 43.34], [-6.64, 1.83, 41.81], [-8.27, 0.88, 38.74], [-8.28, 2.77, 37.21], [-8.27, 0.88, 35.68], [-5.01, -2.89, 32.65], [-9.91, 1.82, 31.13], [-5.02, -2.88, 29.59], [-9.91, -0.06, 50.95], [-11.54, -1.0, 49.42], [-9.91, -0.06, 47.89], [-8.27, -1.0, 44.87], [-9.91, -1.95, 43.34], [-8.27, -1.0, 41.81], [-9.91, -1.95, 38.74], [-9.91, -0.06, 37.21], [-9.91, -1.95, 35.68], [-9.91, -0.06, 32.65], [-11.54, -1.0, 31.11], [-9.91, -0.05, 29.58], [-6.64, -0.06, 50.95], [-8.28, -1.0, 49.42], [-6.64, -0.06, 47.89], [-5.01, -1.0, 44.87], [-6.64, -1.95, 43.34], [-5.01, -1.0, 41.81], [-6.64, -1.95, 38.74], [-6.64, -0.06, 37.21], [-6.64, -1.95, 35.68], [-6.65, -0.05, 32.64], [-8.28, -1.0, 31.11], [-6.63, -0.06, 29.58], [-8.28, -2.89, 50.95], [-9.91, -3.83, 49.42], [-8.28, -2.89, 47.89], [-9.91, 1.83, 44.87], [-11.54, 0.88, 43.34], [-9.91, 1.83, 41.81], [-11.54, 0.88, 38.74], [-8.28, -2.89, 37.21], [-11.54, 0.88, 35.68], [-8.29, -2.89, 32.64], [-9.91, -3.83, 31.1], [-8.26, -2.88, 29.58], [-3.38, 5.6, 50.95], [-5.01, 4.66, 49.42], [-3.38, 5.6, 47.89], [-11.54, -1.0, 44.87], [-3.38, 3.71, 43.34], [-11.54, -1.0, 41.81], [-3.37, 3.71, 38.74], [-3.38, 5.6, 37.21], [-3.37, 3.71, 35.68], [-0.11, -0.05, 32.63], [-1.74, -1.0, 31.11], [-3.37, 5.59, 29.57], [-5.01, 2.77, 50.95], [-6.64, 1.83, 49.42], [-5.01, 2.77, 47.89], [-3.37, 1.83, 44.87], [-5.01, 0.88, 43.34], [-3.37, 1.83, 41.81], [-5.01, 0.88, 38.74], [-5.01, 2.77, 37.21], [-5.01, 0.88, 35.68], [-5.01, 2.78, 32.64], [-6.64, 1.83, 31.12], [-5.0, 2.77, 29.59], [-1.74, 2.77, 50.95], [-3.38, 1.83, 49.42], [-1.74, 2.77, 47.89], [-9.91, -3.83, 44.87], [-1.74, 0.88, 43.34], [-9.91, -3.83, 41.81], [-1.74, 0.88, 38.74], [-1.74, 2.77, 37.21], [-1.74, 0.88, 35.68], [-1.73, 2.77, 32.64], [-3.37, 1.83, 31.13], [-1.76, 2.78, 29.58], [-3.38, -0.06, 50.95], [-5.01, -1.0, 49.42], [-3.38, -0.06, 47.89], [-5.01, 4.65, 44.87], [-6.64, 3.71, 43.34], [-5.01, 4.66, 41.81], [-6.64, 3.71, 38.74], [-3.38, -0.06, 37.21], [-6.64, 3.71, 35.68], [-3.37, -0.06, 32.65], [-5.01, -1.0, 31.13], [-3.39, -0.05, 29.59]], "largest_force_eV_per_A": 0.018}, "notes_on_the_results": {"warnings": ["Ag₂MoO₄'s bare levels, and so the dipole, are those of its partly filled plane, and may be far from a real surface's. So may the line-up, where the crystals hardly bond.", "Alone, the slab of Ag₂MoO₄ has rearranged, moving an atom of O by 1.9 Å. Its bare levels are that slab's, and the work is measured against it."]}, "run_times": ["structure search with the learned potential PET-MAD and D3 (208 atoms): 666 s on 16 vCPUs (AMD EPYC).", "r²SCAN+rVV10 potentials and edges of a bulk crystal in our DFT code, 2 runs (3 to 14 atoms): 8 to 9 s each on 16 vCPUs (AMD EPYC, Intel Xeon).", "HSE06 band edges of a bulk crystal in our DFT code, 2 runs (3 to 14 atoms): 13 to 17 s each on 16 vCPUs (AMD EPYC).", "r²SCAN+rVV10 relaxation of a slab in our DFT code, 5 runs (96 to 208 atoms): 59 to 1,061 s each on 16 vCPUs (AMD EPYC).", "r²SCAN+rVV10 single point of a slab in our DFT code, 5 runs (96 to 208 atoms): 47 to 533 s each on 16 vCPUs (AMD EPYC, Intel Xeon)."]}